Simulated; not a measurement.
{"formula": "Y3PO3", "space_group": "C2/m", "property": "Bader charges", "method": {"name": "r²SCAN, with Bader's analysis of the density", "program": "our DFT code", "known_error": "In our tests on over 100 crystals, our DFT code's and VASP's mean charges of an element differed by 0.01 e in the median, and by about 0.3 e at most, in perchlorates, where our DFT code's match a calculation with all the electrons."}, "notes": ["Sites are numbered by element in the order of the structure's list, and are given only where an element's atoms differ by 0.05 e or more.", "A Bader charge is not an oxidation state: in a salt it's usually smaller, and in an alloy it also counts how the atoms share the space.", "Our own script averages the atoms' charges, and gives any maximum of the density on a bond between two like atoms of a non-metal or metalloid to those atoms.", "The remaining notes are on the crystal's structure and ground state.", "The gap in r²SCAN is typically 20 to 30% too narrow, by our tests."], "structure": {"cell": {"a": 12.798, "b": 3.699, "c": 11.544, "beta": 118.67}, "sites": [["Y", "4i", 0.1129, 0, 0.4425], ["Y", "4i", 0.1256, 0, 0.8896], ["Y", "4i", 0.3299, 0, 0.785], ["P", "4i", 0.3815, 0, 0.316], ["O", "4i", 0.0675, 0, 0.201], ["O", "4i", 0.3104, 0, 0.5883], ["O", "4i", 0.3357, 0, 0.9853]], "relaxed_in": "r²SCAN", "starting_structure": "a guess, made by putting other elements into a known structure and scaling its cell"}, "values": {"mean_charges_e": {"Y": 2.11, "P": -1.94, "O": -1.46}, "charges_of_unlike_sites_e": {"O1": -1.47, "O2": -1.43, "O3": -1.49}, "mean_basin_volumes_Å3": {"Y": 13.7, "P": 33.2, "O": 15.2}}, "ground_state": {"method": "r²SCAN", "program": "our DFT code", "energy_above_hull_meV_per_atom": 99, "magnetic_order": "none"}, "run_times": {"this_property": ["Our DFT code, r²SCAN single point with Bader charges (14 atoms, 160 k-points): 29 s on 4 vCPUs (AMD EPYC)."]}}